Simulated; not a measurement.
{"series": "The (0001) films of Ru (hcp), with H on the upper face", "what_changes": "the thickness", "about": "These values are gathered from the members' own records, and the series may have further members that aren't given here. A pair of members is compared in the methods that have both. The methods disagree on it if two put it in opposite orders, each by more than any stated margin, and it's otherwise too close to tell if one is within that margin. Signs are counted likewise. A percentage is null where the mean size is within the margin. Agreement between methods doesn't show that they're right.", "quantities": [{"quantity": "the ballistic conductance per area along [11-20], in 1/(fΩ m²)", "methods_and_checks": ["Plane-wave DFT in VASP, for perfect, free-standing cuts through the crystal, relaxed in r²SCAN, and scaled to each other method's lattice. The cover has one atom in every 2 repeats of the bare film, or 7.9 per nm². It's perfectly ordered, so it changes the bands but scatters nothing. Its atoms lie 2.7 Å apart, in rows that are 4.7 Å apart and run at 60° to [11-20] and 30° to [1-100]. Sizes are nominal. The ballistic conductance counts the open channels at 300 K, and isn't a resistivity. It hasn't been checked against measurements."], "members": [{"member": "0.64 nm, of Ru6H", "r²SCAN": 1.42, "PBEsol": 1.44, "RPBE": 1.4}, {"member": "1.07 nm, of Ru10H", "r²SCAN": 1.57, "PBEsol": 1.61, "RPBE": 1.55}, {"member": "1.71 nm, of Ru16H", "r²SCAN": 1.38, "PBEsol": 1.41, "RPBE": 1.36}, {"member": "2.99 nm, of Ru28H", "r²SCAN": 1.4, "PBEsol": 1.41, "RPBE": 1.38}], "agreement": {"margin": 0.04, "all methods": {"on_each_member's_sign": {"agree": 4, "disagree": 0}, "on_each_pair's_order": {"agree": 3, "disagree": 0, "too_close_to_tell": 3}}, "PBEsol against r²SCAN": {"on_each_member's_sign": {"agree": 4, "disagree": 0}, "on_each_pair's_order": {"agree": 3, "disagree": 0, "too_close_to_tell": 3}, "mean_difference": 0.025, "mean_absolute_difference_as_percent_of_the_mean_size": 1.7, "mean_absolute_difference_in_changes_between_members_as_percent_of_their_mean_size": 16.9}, "RPBE against r²SCAN": {"on_each_member's_sign": {"agree": 4, "disagree": 0}, "on_each_pair's_order": {"agree": 3, "disagree": 0, "too_close_to_tell": 3}, "mean_difference": -0.02, "mean_absolute_difference_as_percent_of_the_mean_size": 1.4, "mean_absolute_difference_in_changes_between_members_as_percent_of_their_mean_size": 0.0}}}, {"quantity": "the ballistic conductance per area along [1-100], in 1/(fΩ m²)", "methods_and_checks": ["Plane-wave DFT in VASP, for perfect, free-standing cuts through the crystal, relaxed in r²SCAN, and scaled to each other method's lattice. The cover has one atom in every 2 repeats of the bare film, or 7.9 per nm². It's perfectly ordered, so it changes the bands but scatters nothing. Its atoms lie 2.7 Å apart, in rows that are 4.7 Å apart and run at 60° to [11-20] and 30° to [1-100]. Sizes are nominal. The ballistic conductance counts the open channels at 300 K, and isn't a resistivity. It hasn't been checked against measurements."], "members": [{"member": "0.64 nm, of Ru6H", "r²SCAN": 1.53, "PBEsol": 1.55, "RPBE": 1.51}, {"member": "1.07 nm, of Ru10H", "r²SCAN": 1.61, "PBEsol": 1.64, "RPBE": 1.58}, {"member": "1.71 nm, of Ru16H", "r²SCAN": 1.43, "PBEsol": 1.45, "RPBE": 1.41}, {"member": "2.99 nm, of Ru28H", "r²SCAN": 1.41, "PBEsol": 1.42, "RPBE": 1.38}], "agreement": {"margin": 0.04, "all methods": {"on_each_member's_sign": {"agree": 4, "disagree": 0}, "on_each_pair's_order": {"agree": 5, "disagree": 0, "too_close_to_tell": 1}}, "PBEsol against r²SCAN": {"on_each_member's_sign": {"agree": 4, "disagree": 0}, "on_each_pair's_order": {"agree": 5, "disagree": 0, "too_close_to_tell": 1}, "mean_difference": 0.02, "mean_absolute_difference_as_percent_of_the_mean_size": 1.3, "mean_absolute_difference_in_changes_between_members_as_percent_of_their_mean_size": 8.6}, "RPBE against r²SCAN": {"on_each_member's_sign": {"agree": 4, "disagree": 0}, "on_each_pair's_order": {"agree": 5, "disagree": 0, "too_close_to_tell": 1}, "mean_difference": -0.025, "mean_absolute_difference_as_percent_of_the_mean_size": 1.7, "mean_absolute_difference_in_changes_between_members_as_percent_of_their_mean_size": 5.7}}}, {"quantity": "the adsorption energy over half a molecule, in eV", "methods_and_checks": ["Plane-wave DFT in VASP, for perfect, free-standing cuts through the crystal, relaxed in r²SCAN, and scaled to each other method's lattice. The cover has one atom in every 2 repeats of the bare film, or 7.9 per nm². It's perfectly ordered, so it changes the bands but scatters nothing. Its atoms lie 2.7 Å apart, in rows that are 4.7 Å apart and run at 60° to [11-20] and 30° to [1-100]. Sizes are nominal. The ballistic conductance counts the open channels at 300 K, and isn't a resistivity. It hasn't been checked against measurements."], "members": [{"member": "0.64 nm, of Ru6H", "r²SCAN": -0.55, "PBEsol": -0.71, "RPBE": -0.38}, {"member": "1.07 nm, of Ru10H", "r²SCAN": -0.66, "PBEsol": -0.8, "RPBE": -0.47}, {"member": "1.71 nm, of Ru16H", "r²SCAN": -0.66, "PBEsol": -0.81, "RPBE": -0.47}, {"member": "2.99 nm, of Ru28H", "r²SCAN": -0.65, "PBEsol": -0.8, "RPBE": -0.46}], "agreement": {"margin": 0.03, "all methods": {"on_each_member's_sign": {"agree": 4, "disagree": 0}, "on_each_pair's_order": {"agree": 3, "disagree": 0, "too_close_to_tell": 3}}, "PBEsol against r²SCAN": {"on_each_member's_sign": {"agree": 4, "disagree": 0}, "on_each_pair's_order": {"agree": 3, "disagree": 0, "too_close_to_tell": 3}, "mean_difference": -0.15, "mean_absolute_difference_as_percent_of_the_mean_size": 23.8, "mean_absolute_difference_in_changes_between_members_as_percent_of_their_mean_size": 17.6}, "RPBE against r²SCAN": {"on_each_member's_sign": {"agree": 4, "disagree": 0}, "on_each_pair's_order": {"agree": 3, "disagree": 0, "too_close_to_tell": 3}, "mean_difference": 0.185, "mean_absolute_difference_as_percent_of_the_mean_size": 29.4, "mean_absolute_difference_in_changes_between_members_as_percent_of_their_mean_size": 17.6}}}]}